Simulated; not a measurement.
{"material": "Fm-3m Ni(111) on R-3m YOF(0001)", "family": "metals on semiconductors and insulators", "design": {"substrate": "YOF", "film": "Ni", "fit": 1}, "method": "One abrupt interface between two stoichiometric slabs in vacuum, at 0 K, with the film strained to the substrate. Each crystal was relaxed beforehand in r²SCAN+rVV10 in VASP. The learned potential PET-MAD ranked its faces and endings, and with D3 chose the arrangement, and but for a ferromagnet set the film's thinning and inner displacements and each slab's far face, which DFT holds as they are. r²SCAN+rVV10 in our DFT code (PAW, 480 eV, dipole correction) relaxed up to 6 Å on each side of the interface, and the same atoms of each slab alone, for up to three pairs of endings. The values are those of the pair with the highest work of separation less what its two cuts cost in the potential. Band edges are those of the unstrained bulk crystals in HSE06, plus any spin–orbit shift from r²SCAN in VASP, lined up by the atoms' potentials in each slab's middle, and followed to the interface along any field there.", "check_against_measurements": {"summary": "The barriers were compared with published measurements on 249 pairs, whatever face was measured and with a pair's two barriers related by its measured gap, and were 0.45 eV off for electrons and 0.53 for holes (root mean square), with the largest misses on wide gaps. Their differences between two substrates under one metal beat predicting none, though for electrons only narrowly without the gaps of over 5 eV, but those between two metals on one substrate didn't: they were 0.44 eV off against 0.38, though 70% of those measured at 0.2 eV or more had the right sign. The works were compared with those of 62 pairs, mostly from liquid drops on ceramics or glass and then raised by 28% (the median by which the solid metals' calculated surface energies exceed their liquids' measured surface tensions), and were 0.76 J/m² too high on average, most of all on nitrides, SiC and diamond, and their differences were worse than predicting none (1.04 against 0.54 J/m²). The dipole is unchecked. Where two metals' barriers were calculated to differ by 0.65 eV or more, the measured difference was typically a third of that, so a ranking of metals is the calculation's, and may not hold in real contacts. The 25 electron barriers that were calculated at 0.6 eV or less, with 1.5 eV or more for holes, were 0.5 eV too low on average. About a fifth of the library was added after this comparison: most of its magnets, ordered alloys and semimetals, every crystal of over 24 atoms, and those with Pr, Nd or a noble gas. Eleven electron barriers with those metals, seven of them Cr's, were then 0.77 eV off, or 0.43 without Cr on BN, which was 2.2 eV too low. Three more were stopped unfinished.", "properties": {"electron barrier": {"bar": "missed, with an error in a change of substrate of 0.63 eV, against a bar of 0.40 and 1.31 for predicting no change", "least_change_taken_as_resolved": "0.65 eV"}, "hole barrier": {"bar": "missed, with an error in a change of substrate of 0.80 eV, against a bar of 0.40 and 1.71 for predicting no change", "least_change_taken_as_resolved": "0.8 eV"}}, "failed": {"a barrier's change between two metals on one substrate": "an error of 0.44 eV, against a bar of 0.40 and 0.38 for predicting no change", "work of separation": "an error in a change of 1.04 J/m², against a bar of 0.45 and 0.54 for predicting no change"}}, "known_limit": "Against measurements of liquid metals on crystals with a gap, this method's works of separation did worse than predicting no change. They are those of ideal, clean faces, and can be many times the measured ones, above all on diamond, SiC and nitrides. Our DFT code often warns that a k-mesh, which is shifted off Γ, lacks the crystal's symmetry. For 107 bulk crystals with that warning, the HSE06 gaps were within 0.1 eV of VASP's. Its effect on the slabs is untested.", "warnings": ["Nothing tests whether the two crystals would react, or whether this interface could be grown. Other faces, endings or oxygen contents can give very different values."], "substrate": {"formula": "YOF", "space_group": "R-3m", "lattice_lengths_A": [3.786, 3.786, 18.832], "face": "(0001)", "cells_in_the_ending": 1, "outer_planes_before_relaxing": "F, Y at 1.0 Å, O at 1.6 Å", "hse06_gap_eV": 6.66, "spin_orbit_coupling_included": true, "bare_ionisation_energy_eV": 7.53, "bare_electron_affinity_eV": 0.87}, "film": {"formula": "Ni", "space_group": "Fm-3m", "lattice_lengths_A": [3.469, 3.469, 3.469], "face": "(111)", "cells_in_the_ending": 1, "outer_planes_before_relaxing": "Ni, Ni at 2.0 Å", "bare_work_function_eV": 4.92}, "fit": "7 cells of Ni(111) on 3 of YOF(0001), with [2-31] along [10-10], in 37.2 Å² and 96 atoms; the film is strained by +1.0% and +1.0% in the plane and −1.1% along its normal", "values": {"electron_barrier_eV": 2.92, "hole_barrier_eV": 3.73, "work_of_separation_J_per_m2": 0.55, "shortest_distance_across_A": 2.24, "interface_dipole_eV": 1.12}, "standard_errors": {}, "definitions": {"electron_barrier_eV": "The substrate's conduction edge less the Fermi level.", "hole_barrier_eV": "The Fermi level less the substrate's valence edge.", "work_of_separation_J_per_m2": "The energy to part the interface into two relaxed slabs, with the film still strained.", "shortest_distance_across_A": "The shortest distance between an atom of the substrate and one of the film.", "interface_dipole_eV": "How far joining raises the film's levels against the substrate's, from where a common vacuum level puts them."}, "search": ["the learned potential PET-MAD, with D3's dispersion, relaxed 32 placings, and has a work of separation of 0.76 J/m² for this one", "YOF ends, before relaxing and in one cell of its face, in F, Y at 1.0 Å, O at 1.6 Å", "in the search, ferromagnetic Ni kept its bulk's structure throughout"], "other_endings": [], "bonding": "shortest distance across 2.24 Å (Ni–F, the film's atom first); contacts within 1.17 times their covalent radii and 0.7 Å of both atoms' shortest: Ni–Y 8.1 per nm² at 3.40–3.43 Å", "structure": {"cell_A": [[0.0, 6.558, 0.0], [-5.679, -3.279, 0.0], [0.0, 0.0, 43.2]], "symbols": "F Y O O Y F F Y O O Y F F Y O O Y F F Y O O Y F F Y O O Y F F Y O O Y F F Y O O Y F F Y O O Y F F Y O O Y F Ni Ni Ni Ni Ni Ni Ni Ni Ni Ni Ni Ni Ni Ni Ni Ni Ni Ni Ni Ni Ni Ni Ni Ni Ni Ni Ni Ni Ni Ni Ni Ni Ni Ni Ni Ni Ni Ni Ni Ni Ni Ni", "substrate_atoms": 54, "positions_from_the_learned_potential_A": [[-1.89, 1.1, 6.83], [-3.79, 2.19, 7.9], [-3.78, 0.0, 8.47], [-3.79, 2.19, 10.15], [-0.0, 0.0, 10.72], [-1.89, 1.09, 11.78], [-1.89, 3.28, 13.13], [-1.89, 1.09, 14.18], [-3.79, 2.19, 14.73], [-1.89, 1.09, 16.45], [-3.79, 2.19, 17.01], [-3.79, 0.0, 18.05], [-3.78, 2.19, 19.45], [-5.68, -3.28, 20.47], [-1.89, 1.09, 21.04], [-1.89, 3.28, 22.72], [-1.89, 1.1, 23.29], [-3.71, 2.21, 24.36], [-3.78, -2.18, 6.83], [-5.68, -1.09, 7.9], [-5.68, 3.28, 8.47], [-5.68, -1.09, 10.15], [-1.89, 3.28, 10.72], [-3.79, 4.37, 11.78], [-3.79, -0.0, 13.13], [-3.79, 4.37, 14.18], [-5.68, -1.09, 14.73], [-3.79, 4.37, 16.45], [-5.68, -1.09, 17.01], [-5.68, 3.28, 18.05], [-0.0, 2.19, 19.45], [-1.89, 3.28, 20.47], [-3.79, -2.18, 21.05], [-3.78, 0.01, 22.76], [-3.78, -2.18, 23.29], [-0.04, 2.23, 24.32], [-5.68, 1.1, 6.83], [-1.89, 5.46, 7.9], [-1.89, 3.28, 8.47], [-1.89, -1.09, 10.15], [-3.79, 0.0, 10.72], [-5.68, 1.09, 11.78], [-0.0, 6.56, 13.13], [-5.68, 1.09, 14.18], [-1.89, 5.46, 14.73], [-0.0, 4.37, 16.45], [-1.89, 5.46, 17.01], [-1.89, 3.28, 18.05], [-1.89, 5.46, 19.45], [-3.79, 0.0, 20.47], [-5.68, 1.1, 21.04], [-5.68, 3.28, 22.76], [-0.01, 4.37, 23.29], [-1.91, 5.41, 24.33], [-2.51, -0.38, 36.37], [-3.59, -1.32, 34.39], [-3.86, 0.09, 32.41], [-2.51, -0.38, 30.43], [-3.59, -1.32, 28.45], [-3.86, 0.09, 26.47], [-0.07, 0.09, 36.37], [-1.16, 5.71, 34.39], [-1.43, 0.55, 32.41], [-0.07, 0.09, 30.43], [-1.16, 5.71, 28.45], [-1.43, 0.55, 26.47], [-0.88, 4.3, 36.37], [-1.97, 3.36, 34.39], [-2.24, 4.77, 32.41], [-0.88, 4.3, 30.43], [-1.97, 3.36, 28.45], [-2.24, 4.77, 26.47], [-3.32, 3.83, 36.37], [-4.4, 2.9, 34.39], [-4.67, -2.26, 32.41], [-3.32, 3.83, 30.43], [-4.4, 2.9, 28.45], [-4.67, -2.26, 26.47], [-4.13, 1.49, 36.37], [-5.21, 0.55, 34.39], [-5.48, 1.96, 32.41], [-4.13, 1.49, 30.43], [-5.21, 0.55, 28.45], [-5.48, 1.96, 26.47], [-4.94, -0.85, 36.37], [-0.34, 1.49, 34.39], [-0.61, 2.9, 32.41], [-4.94, -0.85, 30.43], [-0.34, 1.49, 28.45], [-0.61, 2.9, 26.47], [-1.7, 1.96, 36.37], [-2.78, 1.02, 34.39], [-3.05, 2.43, 32.41], [-1.7, 1.96, 30.43], [-2.78, 1.02, 28.45], [-3.05, 2.43, 26.47]], "relaxed_positions_A": [[-1.89, 1.1, 6.83], [-3.79, 2.19, 7.9], [-3.78, 0.0, 8.47], [-3.79, 2.19, 10.15], [-0.0, 0.0, 10.72], [-1.89, 1.09, 11.78], [-1.89, 3.28, 13.13], [-1.89, 1.09, 14.18], [-3.79, 2.19, 14.73], [-1.89, 1.09, 16.45], [-3.79, 2.19, 17.01], [-3.79, 0.0, 18.05], [-3.78, 2.19, 19.41], [-5.68, -3.28, 20.45], [-1.89, 1.09, 21.01], [-1.9, 3.28, 22.68], [-1.89, 1.1, 23.26], [-3.72, 2.21, 24.28], [-3.78, -2.18, 6.83], [-5.68, -1.09, 7.9], [-5.68, 3.28, 8.47], [-5.68, -1.09, 10.15], [-1.89, 3.28, 10.72], [-3.79, 4.37, 11.78], [-3.79, 0.0, 13.13], [-3.79, 4.37, 14.18], [-5.68, -1.09, 14.73], [-3.79, 4.37, 16.45], [-5.68, -1.09, 17.01], [-5.68, 3.28, 18.05], [-0.0, 2.19, 19.41], [-1.89, 3.28, 20.45], [-3.8, -2.18, 21.01], [-3.79, 0.01, 22.71], [-3.79, -2.18, 23.26], [-0.04, 2.24, 24.27], [-5.68, 1.1, 6.83], [-1.89, 5.46, 7.9], [-1.89, 3.28, 8.47], [-1.89, -1.09, 10.15], [-3.79, 0.0, 10.72], [-5.68, 1.09, 11.78], [0.0, 6.56, 13.13], [-5.68, 1.09, 14.18], [-1.89, 5.46, 14.73], [0.0, 4.37, 16.45], [-1.89, 5.46, 17.01], [-1.89, 3.28, 18.05], [-1.9, 5.46, 19.41], [-3.79, 0.0, 20.45], [-5.68, 1.1, 21.01], [-5.68, 3.28, 22.72], [-0.01, 4.37, 23.26], [-1.93, 5.41, 24.28], [-2.51, -0.39, 36.41], [-3.59, -1.32, 34.43], [-3.86, 0.08, 32.46], [-2.51, -0.39, 30.46], [-3.58, -1.33, 28.47], [-3.85, 0.08, 26.55], [-0.07, 0.08, 36.41], [-1.16, 5.7, 34.43], [-1.43, 0.55, 32.46], [-0.07, 0.08, 30.47], [-1.16, 5.7, 28.5], [-1.41, 0.56, 26.58], [-0.88, 4.3, 36.41], [-1.97, 3.36, 34.43], [-2.24, 4.77, 32.46], [-0.89, 4.29, 30.45], [-1.97, 3.36, 28.4], [-2.22, 4.8, 26.41], [-3.32, 3.83, 36.41], [-4.4, 2.89, 34.43], [-4.67, -2.26, 32.46], [-3.31, 3.83, 30.45], [-4.39, 2.89, 28.49], [-4.66, -2.27, 26.57], [-4.13, 1.49, 36.41], [-5.21, 0.55, 34.43], [-5.48, 1.96, 32.46], [-4.13, 1.49, 30.46], [-5.22, 0.55, 28.48], [-5.48, 1.96, 26.58], [-4.94, -0.85, 36.41], [-0.34, 1.49, 34.43], [-0.61, 2.89, 32.46], [-4.94, -0.85, 30.46], [-0.34, 1.5, 28.5], [-0.59, 2.87, 26.44], [-1.7, 1.96, 36.41], [-2.78, 1.02, 34.43], [-3.05, 2.42, 32.46], [-1.7, 1.96, 30.45], [-2.77, 1.03, 28.47], [-3.07, 2.42, 26.41]], "largest_force_eV_per_A": 0.059}, "run_times": ["structure search with the learned potential PET-MAD and D3 (96 atoms): 182 s on 16 vCPUs (AMD EPYC).", "r²SCAN+rVV10 potentials and edges of a bulk crystal in our DFT code (6 atoms): 11 s on 16 vCPUs (AMD EPYC).", "HSE06 band edges of a bulk crystal in our DFT code (6 atoms): 9 s on 16 vCPUs (AMD EPYC).", "r²SCAN+rVV10 relaxation of a slab in our DFT code, 3 runs (42 to 96 atoms): 44 to 2,250 s each on 16 vCPUs (AMD EPYC, Intel Xeon).", "r²SCAN+rVV10 single point of a slab in our DFT code (96 atoms): 369 s on 60 vCPUs (AMD EPYC).", "r²SCAN+rVV10 single point of a slab in our DFT code, 2 runs (42 to 54 atoms): 92 to 239 s each on 16 vCPUs (AMD EPYC)."]}